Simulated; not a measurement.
{"series": "N replaced by 3 X (0.8 per nm², or 1/6 for each (1×1) cell of the unreconstructed face), on bare β-Si₃N₄(10-10)", "what_changes": "the halogen X", "about": "These values are gathered from the members' own records, and the series may have further members that aren't given here. A pair of members is compared in the methods that have both. The methods disagree on it if two put it in opposite orders, each by more than any stated margin, and it's otherwise too close to tell if one is within that margin. Signs are counted likewise. A percentage is null where the mean size is within the margin. Agreement between methods doesn't show that they're right.", "quantities": [{"quantity": "the mean energy of N(surface) + 3 HX(g) → 3 X(surface) + NH₃(g), in eV", "methods_and_checks": ["r²SCAN+rVV10, on the lowest structures that a search on learned potentials and DFT's relaxations found. A mean or a change counts from the starting surface. RPBE, rev-vdW-DF2 and HSE06 are single points on the r²SCAN+rVV10 structures and lattice, and of those only rev-vdW-DF2 has dispersion. The cell keeps the untreated lattice, so a modified layer can be strained. Energies have no zero-point, thermal or spin–orbit terms, and none is a barrier. These values haven't been checked against measurements."], "members": [{"member": "F", "note": "Back bonds broken in the cell, besides those of the atoms that were exchanged: 2. Added atoms that lie beneath a neighbour: 0. New bonds among the surface's own atoms: 1 N–N.", "r²SCAN+rVV10": -8.84, "RPBE": -8.57, "rev-vdW-DF2": -8.56, "HSE06": -8.73}, {"member": "Cl", "note": "Back bonds broken in the cell, besides those of the atoms that were exchanged: 2. Added atoms that lie beneath a neighbour: 0. New bonds among the surface's own atoms: 1 N–N.", "r²SCAN+rVV10": -7.26, "RPBE": -7.07, "rev-vdW-DF2": -7.18, "HSE06": -7.16}, {"member": "Br", "note": "Back bonds broken in the cell, besides those of the atoms that were exchanged: 2. Added atoms that lie beneath a neighbour: 0. New bonds among the surface's own atoms: 1 N–N. These changes count from a shifted, turned or mirrored copy of the starting surface, which is nearer to this structure.", "r²SCAN+rVV10": -7.11, "RPBE": -6.9, "rev-vdW-DF2": -7.05, "HSE06": -6.98}], "agreement": {"margin": 0.03, "all methods": {"on_each_member's_sign": {"agree": 3, "disagree": 0}, "on_each_pair's_order": {"agree": 3, "disagree": 0}}, "RPBE against r²SCAN+rVV10": {"on_each_member's_sign": {"agree": 3, "disagree": 0}, "on_each_pair's_order": {"agree": 3, "disagree": 0}, "mean_difference": 0.223, "mean_absolute_difference_as_percent_of_the_mean_size": 2.9, "mean_absolute_difference_in_changes_between_members_as_percent_of_their_mean_size": 4.6}, "rev-vdW-DF2 against r²SCAN+rVV10": {"on_each_member's_sign": {"agree": 3, "disagree": 0}, "on_each_pair's_order": {"agree": 3, "disagree": 0}, "mean_difference": 0.14, "mean_absolute_difference_as_percent_of_the_mean_size": 1.8, "mean_absolute_difference_in_changes_between_members_as_percent_of_their_mean_size": 12.7}, "HSE06 against r²SCAN+rVV10": {"on_each_member's_sign": {"agree": 3, "disagree": 0}, "on_each_pair's_order": {"agree": 3, "disagree": 0}, "mean_difference": 0.113, "mean_absolute_difference_as_percent_of_the_mean_size": 1.5, "mean_absolute_difference_in_changes_between_members_as_percent_of_their_mean_size": 1.7}}}, {"quantity": "the rise of the vacuum level over the slab's inside, in eV", "methods_and_checks": ["r²SCAN+rVV10, on the lowest structures that a search on learned potentials and DFT's relaxations found. A mean or a change counts from the starting surface. RPBE, rev-vdW-DF2 and HSE06 are single points on the r²SCAN+rVV10 structures and lattice, and of those only rev-vdW-DF2 has dispersion. The cell keeps the untreated lattice, so a modified layer can be strained. Energies have no zero-point, thermal or spin–orbit terms, and none is a barrier. These values haven't been checked against measurements. A rebuilt layer's shift of levels depends on the structure that its search ended in, which all the methods share. In 76 such layers a second search moved it by a mean 22% (0.24 eV) in r²SCAN+rVV10, and by up to 2 eV, with a change of sign. It moved 78 plain overlayers' shifts by a mean 4%, and seven of those by 0.05 to 0.5 eV."], "members": [{"member": "F", "r²SCAN+rVV10": 0.17, "RPBE": 0.19, "rev-vdW-DF2": 0.17, "HSE06": 0.19}, {"member": "Cl", "r²SCAN+rVV10": -0.04, "RPBE": 0.0, "rev-vdW-DF2": -0.06, "HSE06": -0.05}, {"member": "Br", "r²SCAN+rVV10": -0.11, "RPBE": -0.08, "rev-vdW-DF2": -0.14, "HSE06": -0.12}], "agreement": {"margin": 0.03, "all methods": {"on_each_member's_sign": {"agree": 2, "disagree": 0, "too_close_to_tell": 1}, "on_each_pair's_order": {"agree": 3, "disagree": 0}}, "RPBE against r²SCAN+rVV10": {"on_each_member's_sign": {"agree": 2, "disagree": 0, "too_close_to_tell": 1}, "on_each_pair's_order": {"agree": 3, "disagree": 0}, "mean_difference": 0.03, "mean_absolute_difference_as_percent_of_the_mean_size": 28.1, "mean_absolute_difference_in_changes_between_members_as_percent_of_their_mean_size": 7.1}, "rev-vdW-DF2 against r²SCAN+rVV10": {"on_each_member's_sign": {"agree": 3, "disagree": 0}, "on_each_pair's_order": {"agree": 3, "disagree": 0}, "mean_difference": -0.0167, "mean_absolute_difference_as_percent_of_the_mean_size": 15.6, "mean_absolute_difference_in_changes_between_members_as_percent_of_their_mean_size": 10.7}, "HSE06 against r²SCAN+rVV10": {"on_each_member's_sign": {"agree": 3, "disagree": 0}, "on_each_pair's_order": {"agree": 3, "disagree": 0}, "mean_difference": 0.0, "mean_absolute_difference_as_percent_of_the_mean_size": 12.5, "mean_absolute_difference_in_changes_between_members_as_percent_of_their_mean_size": 10.7}}}]}